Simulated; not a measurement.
{"formula": "Ba4TiIr3O12", "space_group": "R-3m", "property": "plasma frequency and Fermi velocity", "method": {"name": "r²SCAN", "program": "The DFT code and BoltzTraP2 26.3.1", "known_error": "In our tests on 28 metals, its plasma frequencies missed the measured ones by 13% in the median and were mostly too high, most of all in the magnets Fe and FeSn, at 1.7 and 2.6 times the measured."}, "notes": ["BoltzTraP2 interpolated the bands from 213 irreducible k-points. The sums over the Fermi surface are at 300 K, without spin–orbit coupling. The plasma frequency is Drude's, unscreened. All electrons are taken to have one mean free path λ, which isn't calculated. Correlations that make electrons heavier are left out.", "These are the figures of the magnetic order that is given, and can change much with that order.", "The remaining notes are on the crystal's structure and ground state.", "Without a U, r²SCAN can turn an insulating oxide or halide with moments into a metal.", "r²SCAN can give a metal moments that are too large, or that the real one lacks, and can choose the wrong order."], "values": {"plasma_frequency_eV": 0.99, "rms_fermi_velocity_1e5_m_per_s": 1.24, "resistivity_times_mean_free_path_1e-16_ohm_m2": 65.0, "lowest_plasma_frequency_eV": 0.93, "highest_plasma_frequency_eV": 1.11, "resistivity_times_mean_free_path_along_best_axis_1e-16_ohm_m2": 55.4, "resistivity_times_mean_free_path_along_worst_axis_1e-16_ohm_m2": 71.1, "spin_polarisation_of_current_percent": -39}, "structure": {"cell": {"a": 5.739, "c": 28.5}, "sites": [["Ba", "6c", 0, 0, 0.1261], ["Ba", "6c", 0, 0, 0.2888], ["Ti", "3a", 0, 0, 0], ["Ir", "3b", 0, 0, 0.5], ["Ir", "6c", 0, 0, 0.4113], ["O", "18h", 0.1593, 0.8407, 0.456], ["O", "18h", 0.1641, 0.8359, 0.0392]], "relaxed_in": "r²SCAN", "starting_structure": "a guess, made by putting other elements into another crystal's structure, and relaxing or resizing it with learned potentials"}, "ground_state": {"method": "r²SCAN", "program": "dft", "energy_above_hull_meV_per_atom": 0, "magnetic_order": "ferromagnetic", "kind_of_order_is_decided_in_this_method": false}, "notes_on_the_results": {"notes": ["The plasma frequency is 0.93 eV in the ab plane and 1.11 along c, with a root mean square of 0.99.", "The resistivity times λ is 71.1 × 10⁻¹⁶ Ω m² in the ab plane and 55.4 along c, with a harmonic mean of 65.0.", "The mean plasma frequency is 0.55 eV for the majority spin and 0.83 eV for the minority spin, which add in squares. In these sums the two spins have 0.14 and 0.19 states per eV and atom, with root-mean-square velocities of 1.04 and 1.38 × 10⁵ m/s. With one relaxation time, the current's spin polarisation is 39%, in favour of the minority spin.", "The remaining notes are on the crystal's structure and ground state.", "The ground state's Fermi level lies about 0.8 eV below a gap of about 1.5 eV, with 3 holes between them for every 20 atoms.", "Spin–orbit coupling takes the ground state's density of states at the Fermi level from 0.33 to 0.40 per eV per atom."]}, "run_times": {"this_property": ["r²SCAN single point with band energies, 5 runs (20 atoms, 392 k-points, spin-polarised): from 29 s (bands at 35 k-points) to 81 s (bands at 320 k-points) on 16 vCPUs (AMD EPYC), summing to 4.6 min.", "BoltzTraP2, band interpolation and Boltzmann transport, 3 runs (20 atoms, 10 bands): from 3 s (35 irreducible k-points) to 3 s (213 irreducible k-points) on 4 vCPUs (Intel Xeon), summing to 9 s.", "Together these used 75 vCPU-minutes."]}}